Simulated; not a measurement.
{"material": "P6/mmm NdGa₂(10-12) on R-3c AlF₃(11-20)", "family": "metals on semiconductors and insulators", "design": {"substrate": "AlF3", "film": "NdGa2", "fit": 1}, "method": "One abrupt interface between two stoichiometric slabs in vacuum, at 0 K, with the film strained to the substrate. Indices are on the axes of each space group's standard setting. Each crystal was relaxed beforehand in r²SCAN+rVV10 in VASP. The learned potential PET-MAD ranked its faces and endings, and with D3 chose the arrangement, and but for magnetic metals and some other magnets set the film's thinning and inner displacements and each slab's far face, which DFT holds as they are. r²SCAN+rVV10 in our DFT code (PAW, 480 eV, dipole correction) relaxed up to 6 Å on each side of the interface, and the same atoms of each slab alone, for up to three pairs of endings. The values are those of the pair with the highest work of separation less the cost of its two cuts, which is the potential's less what the bare slabs gain in DFT. Band edges are those of the unstrained bulk crystals in HSE06, plus any spin–orbit shift from r²SCAN in VASP, lined up by the atoms' potentials in each slab's middle, and followed to the interface along any field there.", "check_against_measurements": {"summary": "The barriers were compared with published measurements on 249 pairs, whatever face was measured and with a pair's two barriers related by its measured gap, and were 0.45 eV off for electrons and 0.53 for holes (root mean square), with the largest misses on wide gaps. Their differences between two substrates under one metal beat predicting none, though for electrons only narrowly without the gaps of over 5 eV, but those between two metals on one substrate didn't: they were 0.44 eV off against 0.38, though 70% of those measured at 0.2 eV or more had the right sign. The works were compared with those of 62 pairs, mostly from liquid drops on ceramics or glass and then raised by 28% (the median by which the solid metals' calculated surface energies exceed their liquids' measured surface tensions), and were 0.76 J/m² too high on average, most of all on nitrides, SiC and diamond, and their differences were worse than predicting none (1.04 against 0.54 J/m²). The dipole is unchecked. Where two metals' barriers were calculated to differ by 0.65 eV or more, the measured difference was typically a third of that, so a ranking of metals is the calculation's, and may not hold in real contacts. The 25 electron barriers that were calculated at 0.6 eV or less, with 1.5 eV or more for holes, were 0.5 eV too low on average. About a fifth of the library was added after this comparison: most of its magnets, ordered alloys and semimetals, every crystal of over 24 atoms, and those with Pr, Nd or a noble gas. Eleven electron barriers with those metals, seven of them Cr's, were then 0.77 eV off, or 0.43 without Cr on BN, which was 2.2 eV too low. Three more were stopped unfinished.", "properties": {"electron barrier": {"bar": "missed, with an error in a change of substrate of 0.63 eV, against a bar of 0.40 and 1.31 for predicting no change", "least_change_taken_as_resolved": "0.65 eV"}, "hole barrier": {"bar": "missed, with an error in a change of substrate of 0.80 eV, against a bar of 0.40 and 1.71 for predicting no change", "least_change_taken_as_resolved": "0.8 eV"}}, "failed": {"a barrier's change between two metals on one substrate": "an error of 0.44 eV, against a bar of 0.40 and 0.38 for predicting no change", "work of separation": "an error in a change of 1.04 J/m², against a bar of 0.45 and 0.54 for predicting no change"}}, "known_limit": "Against measurements of liquid metals on crystals with a gap, this method's works of separation did worse than predicting no change. They are those of ideal, clean faces, and can be many times the measured ones, above all on diamond, SiC and nitrides. Our DFT code often warns that a k-mesh, which is shifted off Γ, lacks the crystal's symmetry. For 107 bulk crystals with that warning, the HSE06 gaps were within 0.1 eV of VASP's. Its effect on the slabs is untested.", "warnings": ["The 4f electrons of Nd are held in the core, as for a trivalent atom, by pslibrary's PAW files with an added f projector that was set by agreement with VASP.", "Nothing tests how far the two crystals would react in time, or whether this interface could be grown. Other faces, endings or oxygen contents can give very different values."], "caution": "Some of these results are doubtful; see the notes after them.", "substrate": {"formula": "AlF3", "space_group": "R-3c", "lattice_lengths_A": [4.795, 4.795, 12.48], "face": "(11-20)", "cells_in_the_ending": 1, "outer_planes_before_relaxing": "F₂, F at 0.5 Å, Al₂ at 1.0 Å, F at 1.4 Å", "on_the_relaxed_bare_face": "each element's outermost atom lies at a depth of 0.0 Å for F and 1.4 Å for Al", "hse06_gap_eV": 10.75, "r2scan_rvv10_gap_without_spin_orbit_coupling_eV": 9.22, "spin_orbit_coupling_included": false, "bare_ionisation_energy_eV": 13.92, "bare_electron_affinity_eV": 3.17}, "film": {"formula": "NdGa2", "space_group": "P6/mmm", "lattice_lengths_A": [4.232, 4.232, 4.293], "face": "(10-12)", "cells_in_the_ending": 1, "outer_planes_before_relaxing": "Ga, Ga at 0.6 Å, Nd at 1.2 Å, Ga at 1.9 Å", "on_the_relaxed_bare_face": "each element's outermost atom lies at a depth of 0.0 Å for Ga and 1.0 Å for Nd", "note": "The lattice lengths are the unstrained crystal's, and the bare levels the strained film's.", "bare_work_function_eV": 4.39}, "fit": "3 cells of NdGa₂(10-12) on 3 of AlF₃(11-20), with [10-1-1] along [1-100], in 103.6 Å² and 255 atoms; the film is strained by −1.7% and −2.2% in the plane and +1.9% along its normal", "values": {"electron_barrier_eV": 2.56, "hole_barrier_eV": 8.18, "work_of_separation_J_per_m2": 0.72, "shortest_distance_across_A": 2.18, "interface_dipole_eV": -1.35}, "standard_errors": {}, "definitions": {"electron_barrier_eV": "The substrate's conduction edge less the Fermi level.", "hole_barrier_eV": "The Fermi level less the substrate's valence edge.", "work_of_separation_J_per_m2": "The energy to part the interface into two relaxed slabs, with the film still strained.", "shortest_distance_across_A": "The shortest distance between an atom of the substrate and one of the film.", "interface_dipole_eV": "How far joining raises the film's levels against the substrate's, from where a common vacuum level puts them."}, "search": ["the learned potential PET-MAD, with D3's dispersion, relaxed 32 placings of 2 pairs of endings, and has a work of separation of 0.83 J/m² for this one", "AlF₃ ends, before relaxing and in one cell of its face, in F₂, F at 0.5 Å, Al₂ at 1.0 Å, F at 1.4 Å", "NdGa₂ ends, before relaxing and in one cell of its face, in Ga, Ga at 0.6 Å, Nd at 1.2 Å, Ga at 1.9 Å", "the potential has no spin, and was given La in place of Nd"], "other_endings": ["in the same DFT with NdGa₂ ending in Nd, Ga at 0.6 Å, Ga at 1.2 Å, Nd at 1.9 Å, which ranks 0.03 J/m² behind: electron barrier 2.17 eV, hole barrier 8.58 eV, dipole −2.49 eV and work of separation 0.71 J/m², with a bare work function of 2.85 eV for NdGa₂ and Nd–F nearest across (its joined cell's furthest atom, of F, moved 2.77 Å; less sure, for a rearranged joined cell)"], "bonding": "shortest distance across 2.18 Å (Ga–F, the film's atom first); contacts within 1.17 times their covalent radii and 0.7 Å of both atoms' shortest: Nd–F 4.8 per nm² at 2.41–2.69 Å, Ga–Al 1.9 per nm² at 2.47–2.64 Å", "structure": {"cell_A": [[-4.601, 6.914, 0.0], [-10.389, -6.914, 0.0], [0.0, 0.0, 48.0]], "symbols": "F F F Al Al F F F F F F Al Al F F F F F F Al Al F F F F F F Al Al F F F F F F Al Al F F F F F F Al Al F F F F F F Al Al F F F F F F Al Al F F F F F F Al Al F F F F F F Al Al F F F F F F Al Al F F F F F F Al Al F F F F F F Al Al F F F F F F Al Al F F F F F F Al Al F F F F F F Al Al F F F F F F Al Al F F F F F F Al Al F F F F F F Al Al F F F F F F Al Al F F F F F F Al Al F F F F F F Al Al F F F F F F Al Al F F F F F F Al Al F F F Nd Ga Ga Nd Ga Ga Nd Ga Ga Nd Ga Ga Nd Ga Ga Nd Ga Ga Nd Ga Ga Nd Ga Ga Nd Ga Ga Nd Ga Ga Nd Ga Ga Nd Ga Ga Nd Ga Ga Nd Ga Ga Nd Ga Ga Nd Ga Ga Nd Ga Ga Nd Ga Ga Nd Ga Ga Nd Ga Ga Nd Ga Ga", "substrate_atoms": 192, "positions_from_the_learned_potential_A": [[-6.76, 2.94, 7.4], [-8.38, 0.5, 7.58], [-7.17, 5.19, 8.44], [-7.54, 0.02, 8.92], [-7.26, 3.44, 8.88], [-7.35, 1.73, 9.52], [-8.81, 3.76, 9.7], [-0.97, -0.3, 9.7], [-3.54, -0.38, 10.32], [-6.23, 3.81, 10.26], [-4.88, 1.72, 10.76], [-4.78, 3.45, 11.22], [-5.02, 0.0, 11.23], [-4.71, 5.18, 11.7], [-6.51, 0.34, 12.16], [-8.29, 3.12, 12.16], [-5.8, 3.11, 12.67], [-9.0, 0.34, 12.69], [-2.6, -1.73, 13.15], [-7.5, 0.0, 13.63], [-7.3, 3.46, 13.63], [-7.4, 1.73, 14.12], [-8.78, 3.81, 14.59], [-1.02, -0.35, 14.59], [-3.52, -0.35, 15.07], [-6.28, 3.81, 15.07], [-4.9, 1.73, 15.55], [-4.8, 3.46, 16.03], [-5.0, 0.0, 16.03], [-4.7, 5.19, 16.52], [-6.48, 0.35, 16.99], [-8.31, 3.11, 16.99], [-5.82, 3.11, 17.47], [-8.98, 0.35, 17.47], [-2.6, -1.73, 17.94], [-7.5, 0.0, 18.43], [-7.3, 3.46, 18.43], [-7.4, 1.73, 18.91], [-8.78, 3.81, 19.39], [-1.02, -0.35, 19.39], [-3.52, -0.35, 19.87], [-6.28, 3.81, 19.87], [-4.9, 1.73, 20.34], [-4.8, 3.46, 20.83], [-5.0, 0.0, 20.83], [-4.69, 5.18, 21.35], [-6.5, 0.36, 21.77], [-8.31, 3.1, 21.8], [-5.81, 3.12, 22.32], [-9.03, 0.34, 22.33], [-2.6, -1.73, 22.81], [-7.52, 0.0, 23.18], [-7.33, 3.44, 23.24], [-7.4, 1.71, 23.72], [-8.8, 3.79, 24.24], [-0.98, -0.33, 24.17], [-3.44, -0.29, 24.73], [-6.34, 3.73, 24.76], [-4.87, 1.76, 24.96], [-9.75, 3.45, 25.78], [-9.98, -0.05, 25.58], [-5.01, -1.61, 26.09], [-5.9, 0.54, 26.8], [-8.22, 3.12, 26.65], [-12.16, -3.97, 7.4], [-3.38, 0.5, 7.58], [-12.56, -1.72, 8.44], [-2.55, 0.02, 8.92], [-12.66, -3.47, 8.88], [-2.35, 1.73, 9.52], [-3.82, 3.76, 9.7], [-10.96, -0.3, 9.7], [-13.53, -0.38, 10.32], [-11.62, -3.1, 10.26], [-10.27, -5.19, 10.76], [-10.17, -3.47, 11.22], [-0.02, 0.0, 11.23], [-10.1, -1.73, 11.7], [-1.51, 0.34, 12.16], [-3.29, 3.12, 12.16], [-11.2, -3.8, 12.67], [-4.01, 0.34, 12.69], [-12.59, -1.73, 13.15], [-2.5, 0.0, 13.63], [-12.69, -3.46, 13.63], [-2.4, 1.73, 14.12], [-3.78, 3.81, 14.59], [-11.01, -0.35, 14.59], [-13.51, -0.35, 15.07], [-11.67, -3.11, 15.07], [-10.29, -5.19, 15.55], [-10.19, -3.46, 16.03], [-10.39, -6.91, 16.03], [-10.09, -1.73, 16.52], [-1.48, 0.35, 16.99], [-3.32, 3.11, 16.99], [-11.21, -3.81, 17.47], [-3.98, 0.35, 17.47], [-12.59, -1.73, 17.94], [-2.5, 0.0, 18.43], [-12.69, -3.46, 18.43], [-2.4, 1.73, 18.91], [-3.78, 3.81, 19.39], [-11.01, -0.35, 19.39], [-13.51, -0.35, 19.87], [-11.67, -3.11, 19.87], [-10.29, -5.19, 20.34], [-10.19, -3.46, 20.83], [-10.39, -6.91, 20.83], [-10.09, -1.73, 21.35], [-1.49, 0.37, 21.78], [-3.3, 3.08, 21.77], [-11.16, -3.8, 22.33], [-3.99, 0.35, 22.32], [-12.56, -1.73, 22.73], [-2.46, 0.02, 23.22], [-12.68, -3.45, 23.16], [-2.39, 1.76, 23.72], [-3.76, 3.9, 24.12], [-11.06, -0.42, 24.27], [-13.53, -0.38, 24.71], [-11.77, -3.08, 24.75], [-10.15, -5.13, 25.08], [-4.76, 3.5, 25.47], [-5.0, 0.04, 25.42], [-4.9, 5.13, 26.13], [-1.63, 0.71, 26.36], [-3.75, 2.96, 26.76], [-7.16, -3.97, 7.4], [-13.38, 0.5, 7.58], [-7.56, -1.72, 8.44], [-12.54, 0.02, 8.92], [-7.66, -3.47, 8.88], [-12.35, 1.73, 9.52], [-9.21, -3.16, 9.7], [-5.96, -0.3, 9.7], [-8.53, -0.38, 10.32], [-6.62, -3.1, 10.26], [-9.88, 1.72, 10.76], [-9.77, 3.45, 11.22], [-10.02, 0.0, 11.23], [-5.1, -1.73, 11.7], [-11.51, 0.34, 12.16], [-8.68, -3.79, 12.16], [-6.2, -3.8, 12.67], [-14.0, 0.34, 12.69], [-7.59, -1.73, 13.15], [-12.49, 0.0, 13.63], [-7.69, -3.46, 13.63], [-7.79, -5.19, 14.12], [-9.17, -3.11, 14.59], [-6.01, -0.35, 14.59], [-8.51, -0.35, 15.07], [-6.68, -3.11, 15.07], [-9.9, 1.73, 15.55], [-5.19, -3.46, 16.03], [-9.99, 0.0, 16.03], [-5.1, -1.73, 16.52], [-11.48, 0.35, 16.99], [-8.71, -3.81, 16.99], [-6.21, -3.81, 17.47], [-13.97, 0.35, 17.47], [-7.59, -1.73, 17.94], [-12.49, 0.0, 18.43], [-7.69, -3.46, 18.43], [-7.79, -5.19, 18.91], [-9.17, -3.11, 19.39], [-6.01, -0.35, 19.39], [-8.51, -0.35, 19.87], [-6.68, -3.11, 19.87], [-9.9, 1.73, 20.34], [-5.19, -3.46, 20.83], [-9.99, 0.0, 20.83], [-5.1, -1.73, 21.35], [-11.47, 0.35, 21.84], [-8.7, -3.82, 21.82], [-6.18, -3.82, 22.3], [-14.0, 0.37, 22.3], [-7.62, -1.73, 22.78], [-12.54, 0.0, 23.24], [-7.64, -3.48, 23.23], [-12.36, 1.71, 23.76], [-9.12, -3.1, 24.22], [-6.03, -0.39, 24.11], [-8.43, -0.31, 24.79], [-6.65, -3.14, 24.73], [-9.86, 1.69, 25.25], [-10.26, -3.45, 25.5], [-0.06, 0.04, 25.71], [-9.84, -1.83, 26.12], [-10.72, 0.21, 27.06], [-10.67, -3.83, 27.17], [-4.6, -2.45, 40.6], [-7.31, 1.62, 40.07], [-6.3, 3.86, 39.89], [-8.02, -1.06, 38.86], [-6.24, -3.74, 38.3], [-5.14, -1.63, 37.7], [-7.97, 2.64, 36.96], [-6.2, -0.05, 36.2], [-5.11, 2.07, 35.8], [-6.78, -2.92, 35.0], [-9.65, 1.39, 34.38], [-8.49, 3.41, 33.74], [-6.71, 0.77, 33.07], [-5.02, -1.76, 32.45], [-3.81, 0.1, 31.33], [-10.16, 2.22, 31.15], [-8.46, -0.4, 30.51], [-7.37, 1.71, 30.0], [-5.86, -0.82, 28.86], [-8.57, 3.49, 28.71], [-3.01, -1.08, 28.78], [-8.06, -4.75, 40.6], [-10.77, -0.69, 40.07], [-9.76, 1.55, 39.89], [-11.48, -3.36, 38.86], [-9.7, -6.04, 38.3], [-8.6, -3.94, 37.7], [-11.44, 0.33, 36.96], [-9.66, -2.35, 36.2], [-8.57, -0.24, 35.8], [-10.24, -5.22, 35.0], [-13.11, -0.91, 34.38], [-11.95, 1.1, 33.74], [-10.18, -1.55, 33.16], [-8.45, -4.15, 32.28], [-7.33, -2.07, 31.81], [-13.52, -0.11, 31.29], [-11.96, -2.74, 30.47], [-10.78, -0.66, 30.11], [-9.16, -3.28, 29.22], [-11.92, 1.14, 28.9], [-6.4, -3.66, 28.15], [-1.14, -0.14, 40.6], [-3.84, 3.92, 40.07], [-13.22, -0.75, 39.89], [-4.56, 1.25, 38.86], [-2.78, -1.43, 38.3], [-1.68, 0.67, 37.7], [-4.51, 4.94, 36.96], [-2.73, 2.26, 36.2], [-12.03, -2.54, 35.8], [-3.31, -0.61, 35.0], [-6.19, 3.7, 34.38], [-5.03, 5.71, 33.74], [-3.27, 3.01, 33.07], [-1.51, 0.38, 32.17], [-10.84, -4.38, 31.87], [-6.74, 4.37, 31.32], [-4.99, 1.95, 30.32], [-3.96, 4.15, 30.02], [-2.29, 1.79, 28.41], [-5.32, 6.23, 29.45], [-14.02, 0.34, 28.02]], "relaxed_positions_A": [[-6.76, 2.94, 7.4], [-8.38, 0.5, 7.58], [-7.17, 5.19, 8.44], [-7.54, 0.02, 8.92], [-7.26, 3.44, 8.88], [-7.35, 1.73, 9.52], [-8.81, 3.76, 9.7], [-0.97, -0.3, 9.7], [-3.54, -0.38, 10.32], [-6.23, 3.81, 10.26], [-4.88, 1.72, 10.76], [-4.78, 3.45, 11.22], [-5.02, 0.0, 11.23], [-4.71, 5.18, 11.7], [-6.51, 0.34, 12.16], [-8.29, 3.12, 12.16], [-5.8, 3.11, 12.67], [-9.0, 0.34, 12.69], [-2.6, -1.73, 13.15], [-7.5, 0.0, 13.63], [-7.3, 3.46, 13.63], [-7.4, 1.73, 14.12], [-8.78, 3.81, 14.59], [-1.02, -0.35, 14.59], [-3.52, -0.35, 15.07], [-6.28, 3.81, 15.07], [-4.9, 1.73, 15.55], [-4.8, 3.46, 16.03], [-5.0, 0.0, 16.03], [-4.7, 5.19, 16.52], [-6.48, 0.35, 16.99], [-8.31, 3.11, 16.99], [-5.82, 3.11, 17.47], [-8.98, 0.35, 17.47], [-2.6, -1.73, 17.94], [-7.5, 0.0, 18.43], [-7.3, 3.46, 18.43], [-7.4, 1.73, 18.91], [-8.78, 3.81, 19.39], [-1.02, -0.35, 19.39], [-3.52, -0.35, 19.87], [-6.28, 3.81, 19.87], [-4.9, 1.73, 20.34], [-4.8, 3.46, 20.83], [-5.0, 0.0, 20.83], [-4.69, 5.19, 21.31], [-6.49, 0.36, 21.76], [-8.3, 3.13, 21.77], [-5.82, 3.13, 22.28], [-8.99, 0.32, 22.29], [-2.61, -1.72, 22.81], [-7.48, -0.0, 23.21], [-7.32, 3.45, 23.26], [-7.39, 1.71, 23.67], [-8.77, 3.76, 24.21], [-1.01, -0.29, 24.17], [-3.51, -0.23, 24.71], [-6.28, 3.7, 24.71], [-4.9, 1.75, 25.34], [-9.75, 3.4, 25.77], [-9.98, -0.05, 25.55], [-4.97, -1.71, 26.01], [-6.3, 0.25, 26.75], [-8.22, 3.1, 26.61], [-12.16, -3.97, 7.4], [-3.38, 0.5, 7.58], [-12.56, -1.72, 8.44], [-2.55, 0.02, 8.92], [-12.66, -3.47, 8.88], [-2.35, 1.73, 9.52], [-3.82, 3.76, 9.7], [-10.96, -0.3, 9.7], [-13.53, -0.38, 10.32], [-11.62, -3.1, 10.26], [-10.27, -5.19, 10.76], [-10.17, -3.47, 11.22], [-0.02, 0.0, 11.23], [-10.1, -1.73, 11.7], [-1.51, 0.34, 12.16], [-3.29, 3.12, 12.16], [-11.2, -3.8, 12.67], [-4.01, 0.34, 12.69], [-12.59, -1.73, 13.15], [-2.5, 0.0, 13.63], [-12.69, -3.46, 13.63], [-2.4, 1.73, 14.12], [-3.78, 3.81, 14.59], [-11.01, -0.35, 14.59], [-13.51, -0.35, 15.07], [-11.67, -3.11, 15.07], [-10.29, -5.19, 15.55], [-10.19, -3.46, 16.03], [-10.39, -6.91, 16.03], [-10.09, -1.73, 16.52], [-1.48, 0.35, 16.99], [-3.32, 3.11, 16.99], [-11.21, -3.81, 17.47], [-3.98, 0.35, 17.47], [-12.59, -1.73, 17.94], [-2.5, 0.0, 18.43], [-12.69, -3.46, 18.43], [-2.4, 1.73, 18.91], [-3.78, 3.81, 19.39], [-11.01, -0.35, 19.39], [-13.51, -0.35, 19.87], [-11.67, -3.11, 19.87], [-10.29, -5.19, 20.34], [-10.19, -3.46, 20.83], [-10.39, -6.91, 20.83], [-10.1, -1.73, 21.31], [-1.49, 0.35, 21.77], [-3.3, 3.1, 21.75], [-11.19, -3.79, 22.29], [-3.98, 0.34, 22.28], [-12.6, -1.73, 22.72], [-2.49, 0.02, 23.25], [-12.69, -3.45, 23.19], [-2.4, 1.77, 23.69], [-3.78, 3.83, 24.15], [-11.07, -0.43, 24.24], [-13.57, -0.38, 24.68], [-11.74, -3.09, 24.71], [-10.12, -5.11, 25.03], [-4.74, 3.53, 25.57], [-5.03, -0.01, 25.61], [-5.01, 5.17, 26.1], [-1.65, 0.87, 26.3], [-3.55, 3.18, 26.77], [-7.16, -3.97, 7.4], [-13.38, 0.5, 7.58], [-7.56, -1.72, 8.44], [-12.54, 0.02, 8.92], [-7.66, -3.47, 8.88], [-12.35, 1.73, 9.52], [-9.21, -3.16, 9.7], [-5.96, -0.3, 9.7], [-8.53, -0.38, 10.32], [-6.62, -3.1, 10.26], [-9.88, 1.72, 10.76], [-9.77, 3.45, 11.22], [-10.02, 0.0, 11.23], [-5.1, -1.73, 11.7], [-11.51, 0.34, 12.16], [-8.68, -3.79, 12.16], [-6.2, -3.8, 12.67], [-14.0, 0.34, 12.69], [-7.59, -1.73, 13.15], [-12.49, 0.0, 13.63], [-7.69, -3.46, 13.63], [-7.79, -5.19, 14.12], [-9.17, -3.11, 14.59], [-6.01, -0.35, 14.59], [-8.51, -0.35, 15.07], [-6.68, -3.11, 15.07], [-9.9, 1.73, 15.55], [-5.19, -3.46, 16.03], [-9.99, 0.0, 16.03], [-5.1, -1.73, 16.52], [-11.48, 0.35, 16.99], [-8.71, -3.81, 16.99], [-6.21, -3.81, 17.47], [-13.97, 0.35, 17.47], [-7.59, -1.73, 17.94], [-12.49, 0.0, 18.43], [-7.69, -3.46, 18.43], [-7.79, -5.19, 18.91], [-9.17, -3.11, 19.39], [-6.01, -0.35, 19.39], [-8.51, -0.35, 19.87], [-6.68, -3.11, 19.87], [-9.9, 1.73, 20.34], [-5.19, -3.46, 20.83], [-9.99, 0.0, 20.83], [-5.1, -1.73, 21.31], [-11.48, 0.32, 21.82], [-8.71, -3.81, 21.81], [-6.2, -3.83, 22.25], [-13.99, 0.36, 22.27], [-7.56, -1.73, 22.76], [-12.55, -0.01, 23.26], [-7.63, -3.47, 23.25], [-12.38, 1.71, 23.72], [-9.11, -3.09, 24.21], [-5.99, -0.31, 24.16], [-8.44, -0.34, 24.73], [-6.63, -3.14, 24.67], [-9.84, 1.66, 25.15], [-10.24, -3.45, 25.52], [-0.11, 0.1, 25.73], [-9.89, -1.8, 26.09], [-10.75, 0.25, 27.0], [-10.68, -3.82, 27.17], [-4.69, -2.48, 40.3], [-7.4, 1.59, 39.78], [-6.39, 3.83, 39.59], [-8.11, -1.09, 38.57], [-6.33, -3.77, 38.0], [-5.23, -1.67, 37.41], [-8.06, 2.6, 36.66], [-6.29, -0.08, 35.9], [-5.2, 2.03, 35.51], [-6.87, -2.95, 34.71], [-9.74, 1.36, 34.08], [-8.58, 3.37, 33.45], [-6.83, 0.78, 32.86], [-5.16, -1.73, 32.3], [-3.96, 0.15, 31.26], [-10.32, 2.24, 31.01], [-8.64, -0.33, 30.46], [-7.55, 1.78, 29.94], [-6.04, -0.79, 28.9], [-8.77, 3.6, 28.66], [-3.22, -0.92, 28.58], [-8.16, -4.79, 40.3], [-10.86, -0.72, 39.78], [-9.85, 1.52, 39.59], [-11.58, -3.39, 38.57], [-9.79, -6.07, 38.0], [-8.7, -3.97, 37.41], [-11.53, 0.3, 36.66], [-9.75, -2.39, 35.9], [-8.66, -0.27, 35.51], [-10.33, -5.26, 34.71], [-13.2, -0.94, 34.08], [-12.04, 1.07, 33.45], [-10.31, -1.54, 32.94], [-8.59, -4.12, 32.16], [-7.45, -2.04, 31.66], [-13.68, -0.06, 31.07], [-12.1, -2.65, 30.42], [-10.92, -0.62, 29.96], [-9.23, -3.24, 29.2], [-12.03, 1.25, 28.74], [-6.58, -3.52, 27.98], [-1.23, -0.18, 40.3], [-3.93, 3.89, 39.78], [-13.32, -0.78, 39.59], [-4.65, 1.22, 38.57], [-2.87, -1.47, 38.0], [-1.77, 0.64, 37.41], [-4.6, 4.91, 36.66], [-2.83, 2.22, 35.9], [-12.12, -2.58, 35.51], [-3.41, -0.65, 34.71], [-6.28, 3.67, 34.08], [-5.12, 5.68, 33.45], [-3.4, 3.03, 32.86], [-1.65, 0.44, 32.08], [-10.96, -4.36, 31.67], [-6.9, 4.44, 31.1], [-5.17, 2.02, 30.32], [-4.1, 4.17, 29.97], [-2.31, 1.85, 28.45], [-5.46, 6.2, 29.22], [-14.07, 0.35, 27.96]], "largest_force_eV_per_A": 0.175}, "notes_on_the_results": {"warnings": ["The joined cell has rearranged, moving an atom of F in AlF₃ by 2.1 Å, and another search could end elsewhere."]}, "run_times": ["structure search with the learned potential PET-MAD and D3 (255 atoms): 1,189 s on 16 vCPUs (AMD EPYC).", "r²SCAN+rVV10 potentials and edges of a bulk crystal in our DFT code (8 atoms): 9 s on 16 vCPUs (AMD EPYC).", "HSE06 band edges of a bulk crystal in our DFT code (8 atoms): 10 s on 16 vCPUs (Intel Xeon).", "r²SCAN+rVV10 relaxation of a slab in our DFT code, 5 runs (63 to 255 atoms): 86 to 3,304 s each on 16 vCPUs (AMD EPYC, Intel Xeon).", "r²SCAN+rVV10 single point of a slab in our DFT code, 2 runs (255 atoms): 261 to 316 s each on 60 vCPUs (AMD EPYC, Intel Xeon).", "r²SCAN+rVV10 single point of a slab in our DFT code, 3 runs (63 to 192 atoms): 59 to 198 s each on 16 vCPUs (AMD EPYC)."]}